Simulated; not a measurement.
{"material": "Pnma Ni₂Si(001) on P3₁21 GaAsO₄(01-12)", "family": "metals on semiconductors and insulators", "design": {"substrate": "GaAsO4", "film": "Ni2Si", "fit": 1}, "method": "One abrupt interface between two stoichiometric slabs in vacuum, at 0 K, with the film strained to the substrate. Each crystal was relaxed beforehand in r²SCAN+rVV10 in VASP. The learned potential PET-MAD ranked its faces and endings, and with D3 chose the arrangement, and but for a ferromagnet set the film's thinning and inner displacements and each slab's far face, which DFT holds as they are. r²SCAN+rVV10 in our DFT code (PAW, 480 eV, dipole correction) relaxed up to 6 Å on each side of the interface, and the same atoms of each slab alone, for up to three pairs of endings. The values are those of the pair with the highest work of separation less what its two cuts cost in the potential. Band edges are those of the unstrained bulk crystals in HSE06, plus any spin–orbit shift from r²SCAN in VASP, lined up by the atoms' potentials in each slab's middle, and followed to the interface along any field there.", "check_against_measurements": {"summary": "The barriers were compared with published measurements on 249 pairs, whatever face was measured and with a pair's two barriers related by its measured gap, and were 0.45 eV off for electrons and 0.53 for holes (root mean square), with the largest misses on wide gaps. Their differences between two substrates under one metal beat predicting none, though for electrons only narrowly without the gaps of over 5 eV, but those between two metals on one substrate didn't: they were 0.44 eV off against 0.38, though 70% of those measured at 0.2 eV or more had the right sign. The works were compared with those of 62 pairs, mostly from liquid drops on ceramics or glass and then raised by 28% (the median by which the solid metals' calculated surface energies exceed their liquids' measured surface tensions), and were 0.76 J/m² too high on average, most of all on nitrides, SiC and diamond, and their differences were worse than predicting none (1.04 against 0.54 J/m²). The dipole is unchecked. Where two metals' barriers were calculated to differ by 0.65 eV or more, the measured difference was typically a third of that, so a ranking of metals is the calculation's, and may not hold in real contacts. The 25 electron barriers that were calculated at 0.6 eV or less, with 1.5 eV or more for holes, were 0.5 eV too low on average. About a fifth of the library was added after this comparison: most of its magnets, ordered alloys and semimetals, every crystal of over 24 atoms, and those with Pr, Nd or a noble gas. Eleven electron barriers with those metals, seven of them Cr's, were then 0.77 eV off, or 0.43 without Cr on BN, which was 2.2 eV too low. Three more were stopped unfinished.", "properties": {"electron barrier": {"bar": "missed, with an error in a change of substrate of 0.63 eV, against a bar of 0.40 and 1.31 for predicting no change", "least_change_taken_as_resolved": "0.65 eV"}, "hole barrier": {"bar": "missed, with an error in a change of substrate of 0.80 eV, against a bar of 0.40 and 1.71 for predicting no change", "least_change_taken_as_resolved": "0.8 eV"}}, "failed": {"a barrier's change between two metals on one substrate": "an error of 0.44 eV, against a bar of 0.40 and 0.38 for predicting no change", "work of separation": "an error in a change of 1.04 J/m², against a bar of 0.45 and 0.54 for predicting no change"}}, "known_limit": "Against measurements of liquid metals on crystals with a gap, this method's works of separation did worse than predicting no change. They are those of ideal, clean faces, and can be many times the measured ones, above all on diamond, SiC and nitrides. Where a line on other endings gives only their values, their warnings weren't printed. Such an ending may have a field, charge in its bands, next to no gap or rearranged atoms, as about half of those in a test of junctions did.", "warnings": ["Nothing tests whether the two crystals would react, or whether this interface could be grown. Other faces, endings or oxygen contents can give very different values."], "substrate": {"formula": "GaAsO4", "space_group": "P3_121", "lattice_lengths_A": [4.926, 4.926, 11.423], "face": "(01-12)", "cells_in_the_ending": 1, "outer_planes_before_relaxing": "O, O at 0.7 Å, GaAsO₂ at 1.5 Å, GaAsO₄ at 2.0 Å", "hse06_gap_eV": 5.31, "spin_orbit_coupling_included": true, "bare_ionisation_energy_eV": 9.49, "bare_electron_affinity_eV": 4.18}, "film": {"formula": "Ni2Si", "space_group": "Pnma", "lattice_lengths_A": [4.913, 3.698, 6.996], "face": "(001)", "cells_in_the_ending": 1, "outer_planes_before_relaxing": "Ni, Si at 0.4 Å, Ni at 1.0 Å, Ni at 1.6 Å", "bare_work_function_eV": 4.57}, "fit": "4 cells of Ni₂Si(001) on 1 of GaAsO₄(01-12), with [100] along [2-1-10], in 70.2 Å² and 204 atoms; the film is strained by +0.3% and −3.6% in the plane and +1.9% along its normal", "values": {"electron_barrier_eV": 0.82, "hole_barrier_eV": 4.49, "work_of_separation_J_per_m2": 1.26, "shortest_distance_across_A": 1.72, "interface_dipole_eV": -0.44}, "standard_errors": {}, "definitions": {"electron_barrier_eV": "The substrate's conduction edge less the Fermi level.", "hole_barrier_eV": "The Fermi level less the substrate's valence edge.", "work_of_separation_J_per_m2": "The energy to part the interface into two relaxed slabs, with the film still strained.", "shortest_distance_across_A": "The shortest distance between an atom of the substrate and one of the film.", "interface_dipole_eV": "How far joining raises the film's levels against the substrate's, from where a common vacuum level puts them."}, "search": ["the learned potential PET-MAD, with D3's dispersion, relaxed 96 placings of 3 pairs of endings, and has a work of separation of 1.45 J/m² for this one", "GaAsO₄ ends, before relaxing and in one cell of its face, in O, O at 0.7 Å, GaAsO₂ at 1.5 Å, GaAsO₄ at 2.0 Å", "Ni₂Si ends, before relaxing and in one cell of its face, in Ni, Si at 0.4 Å, Ni at 1.0 Å, Ni at 1.6 Å"], "other_endings": ["in the same DFT with Ni₂Si ending in Si, Ni at 0.4 Å, Ni at 1.2 Å, Si at 1.6 Å, which ranks 0.12 J/m² behind: electron barrier 1.01 eV, hole barrier 4.30 eV, dipole −0.13 eV and work of separation 1.25 J/m²", "in the same DFT with Ni₂Si ending in Ni, Si at 0.6 Å, Ni at 1.0 Å, Ni at 1.9 Å, which ranks 0.23 J/m² behind: electron barrier 1.32 eV, hole barrier 3.99 eV, dipole −0.68 eV and work of separation 1.11 J/m²"], "bonding": "shortest distance across 1.72 Å (Si–O, the film's atom first); contacts within 1.17 times their covalent radii and 0.7 Å of both atoms' shortest: Si–O 4.3 per nm² at 1.72–1.92 Å, Ni–O 2.8 per nm² at 2.00–2.10 Å, Ni–Ga 5.7 per nm² at 2.33–2.85 Å", "structure": {"cell_A": [[4.926, 0.0, 0.0], [0.0, 14.257, 0.0], [0.0, 0.0, 48.0]], "symbols": "O O O O Ga As O O Ga As O O As Ga O O O O O O O O Ga As O O Ga As O O As Ga O O O O O O O O Ga As O O Ga As O O As Ga O O O O O O O O Ga As O O Ga As O O As Ga O O O O O O O O Ga As O O Ga As O O As Ga O O O O O O O O Ga As O O Ga As O O As Ga O O O O Ni Si Ni Ni Si Ni Ni Si Ni Ni Si Ni Ni Si Ni Ni Si Ni Ni Si Ni Ni Si Ni Ni Si Ni Ni Si Ni Ni Si Ni Ni Si Ni Ni Si Ni Ni Si Ni Ni Si Ni Ni Si Ni Ni Si Ni Ni Si Ni Ni Si Ni Ni Si Ni Ni Si Ni Ni Si Ni Ni Si Ni Ni Si Ni Ni Si Ni Ni Si Ni Ni Si Ni Ni Si Ni Ni Si Ni Ni Si Ni Ni Si Ni Ni Si Ni", "substrate_atoms": 108, "positions_from_the_learned_potential_A": [[4.35, 3.03, 7.26], [3.5, 9.54, 7.05], [4.26, 0.21, 7.8], [1.82, 7.43, 7.75], [1.28, 11.44, 9.08], [3.61, 4.11, 8.37], [4.35, 5.61, 8.39], [2.09, 12.9, 8.37], [4.75, 1.78, 8.6], [2.76, 8.75, 8.24], [1.97, 4.44, 8.23], [4.47, 11.76, 8.69], [3.69, 13.23, 8.78], [1.18, 6.07, 8.72], [1.65, 9.73, 9.19], [3.79, 2.99, 9.67], [3.76, 8.21, 9.55], [1.17, 1.3, 9.78], [3.82, 13.8, 10.37], [1.32, 6.55, 10.5], [1.69, 11.88, 11.09], [4.2, 4.92, 11.24], [3.58, 8.74, 11.26], [1.05, 1.7, 11.44], [1.8, 3.17, 11.74], [4.44, 10.4, 11.6], [2.76, 13.33, 11.77], [0.29, 6.14, 11.76], [4.41, 1.82, 12.03], [1.92, 9.17, 11.95], [1.09, 10.6, 12.12], [3.56, 3.47, 12.14], [4.23, 7.39, 12.33], [1.71, 0.42, 12.34], [1.29, 5.69, 13.03], [3.79, 12.87, 13.19], [1.33, 11.1, 13.73], [3.75, 4.02, 13.88], [4.17, 9.29, 14.57], [1.77, 2.32, 14.59], [1.1, 6.25, 14.78], [3.55, 13.37, 14.79], [4.29, 0.61, 15.04], [1.93, 7.86, 15.11], [0.26, 10.71, 15.17], [2.74, 3.58, 15.17], [1.93, 13.56, 15.22], [4.29, 6.55, 15.29], [3.55, 8.05, 15.54], [1.1, 0.92, 15.55], [1.77, 4.84, 15.75], [4.17, 12.13, 15.76], [3.75, 3.14, 16.45], [1.33, 10.32, 16.6], [3.79, 8.55, 17.15], [1.29, 1.47, 17.3], [1.71, 6.74, 17.99], [4.23, 14.02, 18.0], [3.56, 3.69, 18.2], [1.09, 10.81, 18.21], [1.83, 12.32, 18.46], [4.39, 5.3, 18.53], [2.73, 8.16, 18.58], [0.28, 1.03, 18.58], [4.39, 11.01, 18.64], [1.83, 3.99, 18.71], [1.09, 5.5, 18.96], [3.56, 12.62, 18.97], [4.23, 2.29, 19.16], [1.71, 9.57, 19.18], [1.29, 0.58, 19.87], [3.79, 7.76, 20.02], [1.33, 6.0, 20.56], [3.75, 13.17, 20.72], [4.17, 4.19, 21.41], [1.77, 11.47, 21.42], [1.13, 1.2, 21.58], [3.58, 8.23, 21.62], [4.31, 9.73, 21.93], [1.98, 2.78, 21.93], [0.26, 5.59, 21.97], [2.72, 12.74, 21.96], [1.96, 8.43, 22.06], [4.36, 1.5, 22.21], [3.58, 2.98, 22.43], [1.13, 10.02, 22.32], [1.79, 14.02, 22.57], [4.22, 7.02, 22.61], [3.68, 12.19, 23.25], [1.26, 5.16, 23.47], [3.8, 3.59, 24.0], [1.24, 10.55, 24.12], [1.9, 1.85, 24.57], [3.97, 8.93, 24.92], [3.61, 12.93, 24.89], [1.14, 5.8, 25.0], [1.95, 7.25, 25.17], [4.49, 0.28, 24.86], [3.11, 3.0, 25.63], [0.15, 10.12, 25.32], [4.5, 5.93, 25.69], [1.95, 13.38, 25.53], [1.13, 0.6, 25.34], [3.5, 7.51, 26.21], [4.36, 11.58, 25.95], [1.89, 4.65, 26.09], [0.99, 9.45, 26.65], [0.81, 1.32, 26.9], [1.07, 10.68, 40.95], [3.65, 10.68, 40.75], [2.43, 12.46, 39.96], [4.86, 12.46, 39.64], [1.17, 10.68, 38.74], [3.54, 10.68, 38.41], [1.93, 12.46, 37.52], [4.25, 12.46, 37.22], [0.53, 10.68, 36.46], [3.0, 10.68, 35.93], [1.76, 12.46, 35.23], [4.4, 12.45, 34.88], [1.09, 10.67, 33.99], [3.73, 10.66, 33.63], [2.5, 12.45, 32.96], [0.04, 12.44, 32.4], [1.28, 10.63, 31.7], [3.57, 10.64, 31.38], [1.93, 12.44, 30.55], [4.25, 12.46, 30.13], [0.55, 10.64, 29.43], [2.96, 10.72, 29.04], [1.76, 12.47, 28.25], [4.41, 12.33, 27.9], [1.07, 14.24, 40.95], [3.65, 14.24, 40.75], [2.43, 1.77, 39.96], [4.86, 1.77, 39.64], [1.17, 14.24, 38.74], [3.54, 14.24, 38.41], [1.93, 1.77, 37.52], [4.25, 1.77, 37.22], [0.53, 14.24, 36.46], [3.0, 14.24, 35.93], [1.76, 1.77, 35.23], [4.4, 1.76, 34.88], [1.09, 14.23, 33.99], [3.73, 14.22, 33.63], [2.49, 1.76, 32.93], [0.03, 1.78, 32.38], [1.25, 14.25, 31.69], [3.57, 0.0, 31.36], [1.9, 1.76, 30.43], [4.24, 1.76, 30.01], [0.57, 14.21, 29.36], [3.06, 14.22, 28.94], [1.94, 1.73, 28.13], [4.04, 2.09, 27.58], [1.07, 3.55, 40.95], [3.65, 3.55, 40.75], [2.43, 5.33, 39.96], [4.86, 5.33, 39.64], [1.17, 3.55, 38.74], [3.54, 3.55, 38.41], [1.93, 5.33, 37.52], [4.25, 5.33, 37.22], [0.53, 3.55, 36.46], [3.0, 3.55, 35.93], [1.76, 5.34, 35.23], [4.4, 5.32, 34.88], [1.09, 3.54, 33.99], [3.73, 3.53, 33.63], [2.47, 5.32, 32.91], [0.01, 5.32, 32.37], [1.25, 3.56, 31.63], [3.55, 3.54, 31.33], [1.88, 5.35, 30.37], [4.25, 5.34, 30.02], [0.56, 3.5, 29.23], [2.96, 3.63, 28.95], [1.76, 5.19, 27.92], [4.41, 5.22, 27.77], [1.07, 7.11, 40.95], [3.65, 7.11, 40.75], [2.43, 8.9, 39.96], [4.86, 8.9, 39.64], [1.17, 7.11, 38.74], [3.54, 7.11, 38.41], [1.93, 8.9, 37.52], [4.25, 8.9, 37.22], [0.53, 7.11, 36.46], [3.0, 7.11, 35.93], [1.76, 8.9, 35.23], [4.4, 8.89, 34.88], [1.09, 7.1, 33.99], [3.73, 7.09, 33.63], [2.48, 8.87, 32.92], [0.02, 8.84, 32.4], [1.21, 7.08, 31.63], [3.51, 7.07, 31.29], [1.89, 8.83, 30.43], [4.24, 8.83, 30.13], [0.54, 7.12, 29.12], [2.93, 7.05, 28.62], [1.88, 9.04, 28.09], [4.26, 9.0, 27.92]], "relaxed_positions_A": [[4.35, 3.03, 7.26], [3.5, 9.54, 7.05], [4.26, 0.21, 7.8], [1.82, 7.43, 7.75], [1.28, 11.44, 9.08], [3.61, 4.11, 8.37], [4.35, 5.61, 8.39], [2.09, 12.9, 8.37], [4.75, 1.78, 8.6], [2.76, 8.75, 8.24], [1.97, 4.44, 8.23], [4.47, 11.76, 8.69], [3.69, 13.23, 8.78], [1.18, 6.07, 8.72], [1.65, 9.73, 9.19], [3.79, 2.99, 9.67], [3.76, 8.21, 9.55], [1.17, 1.3, 9.78], [3.82, 13.8, 10.37], [1.32, 6.55, 10.5], [1.69, 11.88, 11.09], [4.2, 4.92, 11.24], [3.58, 8.74, 11.26], [1.05, 1.7, 11.44], [1.8, 3.17, 11.74], [4.44, 10.4, 11.6], [2.76, 13.33, 11.77], [0.29, 6.14, 11.76], [4.41, 1.82, 12.03], [1.92, 9.17, 11.95], [1.09, 10.6, 12.12], [3.56, 3.47, 12.14], [4.23, 7.39, 12.33], [1.71, 0.42, 12.34], [1.29, 5.69, 13.03], [3.79, 12.87, 13.19], [1.33, 11.1, 13.73], [3.75, 4.02, 13.88], [4.17, 9.29, 14.57], [1.77, 2.32, 14.59], [1.1, 6.25, 14.78], [3.55, 13.37, 14.79], [4.29, 0.61, 15.04], [1.93, 7.86, 15.11], [0.26, 10.71, 15.17], [2.74, 3.58, 15.17], [1.93, 13.56, 15.22], [4.29, 6.55, 15.29], [3.55, 8.05, 15.54], [1.1, 0.92, 15.55], [1.77, 4.84, 15.75], [4.17, 12.13, 15.76], [3.75, 3.14, 16.45], [1.33, 10.32, 16.6], [3.79, 8.55, 17.15], [1.29, 1.47, 17.3], [1.71, 6.74, 17.99], [4.23, 14.02, 18.0], [3.56, 3.69, 18.2], [1.09, 10.81, 18.21], [1.83, 12.32, 18.46], [4.39, 5.3, 18.53], [2.73, 8.16, 18.58], [0.28, 1.03, 18.58], [4.39, 11.01, 18.64], [1.83, 3.99, 18.71], [1.09, 5.5, 18.96], [3.56, 12.62, 18.97], [4.23, 2.29, 19.16], [1.71, 9.57, 19.18], [1.29, 0.58, 19.87], [3.79, 7.76, 20.02], [1.33, 6.0, 20.56], [3.75, 13.17, 20.72], [4.17, 4.19, 21.41], [1.77, 11.47, 21.42], [1.12, 1.2, 21.6], [3.56, 8.23, 21.63], [4.29, 9.73, 21.88], [1.98, 2.79, 21.89], [0.27, 5.58, 22.0], [2.72, 12.73, 21.98], [1.94, 8.44, 22.04], [4.33, 1.5, 22.16], [3.56, 2.99, 22.42], [1.11, 10.04, 22.34], [1.78, 14.01, 22.55], [4.2, 7.01, 22.59], [3.69, 12.2, 23.25], [1.31, 5.21, 23.48], [3.81, 3.59, 23.98], [1.18, 10.65, 24.06], [1.93, 1.85, 24.56], [4.19, 8.89, 25.09], [3.68, 12.91, 24.92], [1.19, 5.82, 25.03], [2.03, 7.25, 25.19], [4.58, 0.25, 24.8], [3.17, 2.98, 25.65], [0.33, 10.15, 25.41], [4.54, 5.94, 25.68], [2.02, 13.39, 25.54], [1.19, 0.59, 25.35], [3.56, 7.5, 26.31], [4.44, 11.59, 25.98], [1.9, 4.64, 26.1], [1.58, 9.73, 26.48], [0.82, 1.31, 26.9], [1.07, 10.64, 41.02], [3.65, 10.64, 40.82], [2.43, 12.42, 40.03], [4.87, 12.42, 39.71], [1.18, 10.64, 38.81], [3.55, 10.64, 38.48], [1.93, 12.42, 37.59], [4.25, 12.42, 37.29], [0.54, 10.64, 36.53], [3.01, 10.64, 36.0], [1.77, 12.43, 35.3], [4.41, 12.41, 34.95], [1.09, 10.63, 34.06], [3.73, 10.62, 33.7], [2.51, 12.41, 33.06], [0.05, 12.41, 32.44], [1.3, 10.58, 31.77], [3.58, 10.6, 31.44], [1.92, 12.4, 30.63], [4.2, 12.43, 30.18], [0.53, 10.6, 29.49], [2.95, 10.66, 29.1], [1.74, 12.42, 28.34], [4.42, 12.29, 27.96], [1.07, 14.2, 41.02], [3.65, 14.2, 40.82], [2.43, 1.73, 40.03], [4.87, 1.73, 39.71], [1.18, 14.2, 38.81], [3.55, 14.2, 38.48], [1.93, 1.73, 37.59], [4.25, 1.73, 37.29], [0.54, 14.2, 36.53], [3.01, 14.2, 36.0], [1.77, 1.73, 35.3], [4.41, 1.72, 34.95], [1.09, 14.19, 34.06], [3.73, 14.18, 33.7], [2.49, 1.72, 33.01], [0.03, 1.75, 32.41], [1.28, 14.22, 31.77], [3.56, -0.02, 31.4], [1.87, 1.74, 30.49], [4.19, 1.73, 30.0], [0.57, 14.17, 29.46], [3.03, 14.17, 28.97], [1.89, 1.68, 28.19], [3.99, 1.98, 27.59], [1.07, 3.51, 41.02], [3.65, 3.51, 40.82], [2.43, 5.29, 40.03], [4.87, 5.29, 39.71], [1.18, 3.51, 38.81], [3.55, 3.51, 38.48], [1.93, 5.29, 37.59], [4.25, 5.29, 37.29], [0.54, 3.51, 36.53], [3.01, 3.51, 36.0], [1.77, 5.3, 35.3], [4.41, 5.28, 34.95], [1.09, 3.5, 34.06], [3.73, 3.49, 33.7], [2.48, 5.27, 33.0], [0.01, 5.28, 32.4], [1.29, 3.53, 31.71], [3.56, 3.5, 31.35], [1.86, 5.32, 30.42], [4.21, 5.3, 30.04], [0.55, 3.48, 29.27], [2.96, 3.58, 28.95], [1.75, 5.14, 27.94], [4.39, 5.23, 27.82], [1.07, 7.08, 41.02], [3.65, 7.08, 40.82], [2.43, 8.86, 40.03], [4.87, 8.86, 39.71], [1.18, 7.08, 38.81], [3.55, 7.08, 38.48], [1.93, 8.86, 37.59], [4.25, 8.86, 37.29], [0.54, 7.08, 36.53], [3.01, 7.08, 36.0], [1.77, 8.86, 35.3], [4.41, 8.85, 34.95], [1.09, 7.07, 34.06], [3.73, 7.05, 33.7], [2.49, 8.83, 33.02], [0.03, 8.8, 32.45], [1.25, 7.04, 31.72], [3.52, 7.01, 31.33], [1.9, 8.78, 30.48], [4.24, 8.79, 30.24], [0.53, 7.09, 29.14], [2.88, 7.06, 28.62], [1.66, 9.06, 28.08], [4.23, 8.97, 28.08]], "largest_force_eV_per_A": 0.043}, "run_times": ["structure search with the learned potential PET-MAD and D3 (204 atoms): 1,016 s on 16 vCPUs (AMD EPYC).", "r²SCAN+rVV10 potentials and edges of a bulk crystal in our DFT code (18 atoms): 16 s on 16 vCPUs (AMD EPYC).", "HSE06 band edges of a bulk crystal in our DFT code (18 atoms): 16 s on 16 vCPUs (AMD EPYC).", "r²SCAN+rVV10 relaxation of a slab in our DFT code, 7 runs (96 to 204 atoms): 94 to 1,197 s each on 16 vCPUs (AMD EPYC, Intel Xeon).", "r²SCAN+rVV10 single point of a slab in our DFT code, 7 runs (96 to 204 atoms): 86 to 771 s each on 16 vCPUs (AMD EPYC, Intel Xeon)."]}